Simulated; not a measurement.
{"formula": "RaGdAgTe3", "space_group": "Cmcm", "property": "effective masses", "method": {"name": "r²SCAN+rVV10 without spin–orbit coupling or phonons, as the bare bands' conductivity masses, averaged over each edge's carriers at 300 K", "program": "The DFT code and BoltzTraP2 26.3.1", "known_error": "We have no test on magnets, whose masses depend strongly on the functional."}, "notes": ["A carrier's mass is the harmonic mean over directions.", "The distance to the next band is the least at one k-point, among the states within 0.1 eV of the edge.", "Spin–orbit coupling on its heavy atoms can change the masses markedly.", "The moments are held in their order, which a real crystal may have lost at 300 K. Another order, even of nearly the same energy, can halve or double a heavy mass.", "Coordinates of k are in the reciprocal axes of the conventional cell.", "The remaining notes are on the crystal's structure and ground state.", "Nearly all the compounds of Ra from which the hull is built are copies of like elements' compounds, so a missing competing phase is likelier than usual.", "Without spin–orbit coupling, a narrow gap in r²SCAN+rVV10 of a compound of Sb, Te, Hg or Tl can be too wide as well as too narrow.", "With spin–orbit coupling a gap in r²SCAN+rVV10 is usually too narrow, so it needn't be nearer the real one than the gap without.", "r²SCAN+rVV10 can choose the wrong magnetic order, or give one to a crystal that really has none."], "caution": "The crystal's structure or ground state is in some doubt; see the notes after the results.", "structure": {"cell": {"a": 4.563, "b": 15.243, "c": 11.529}, "sites": [["Ag", "4c", 0, 0.467, 0.25], ["Ra", "4c", 0, 0.7528, 0.25], ["Gd", "4a", 0, 0, 0], ["Te", "4c", 0, 0.0749, 0.25], ["Te", "8f", 0, 0.3629, 0.0504]], "relaxed_in": "r²SCAN+rVV10", "starting_structure": "a guess, made by putting other elements into another crystal's structure, with its cell estimated from like compounds, by learned potentials and a fit to DFT's volumes"}, "values": {"electron_mass_mₑ": 0.61, "electron_masses_by_direction_mₑ": {"along a": 0.29, "along b": 0.94, "along c": 2.3}, "electron_density_of_states_mass_mₑ": 0.79, "effective_density_of_conduction_states_at_300_K_per_cm3": 1.7e+19, "conduction_bottom_at": "zone-boundary point k = (0, 1, 0)", "distance_to_the_next_conduction_band_of_its_spin_eV": 0.35, "hole_mass_mₑ": 0.49, "hole_masses_by_direction_mₑ": {"along a": 0.27, "along c": 0.77, "along b": 0.86}, "hole_density_of_states_mass_mₑ": 0.54, "effective_density_of_valence_states_at_300_K_per_cm3": 1e+19, "valence_top_at": "Γ", "distance_to_the_next_valence_band_of_its_spin_eV": 0.01}, "ground_state": {"method": "r²SCAN+rVV10", "program": "dft", "energy_above_hull_meV_per_atom": 0, "magnetic_order": "antiferromagnetic", "kind_of_order_is_decided_in_this_method": false}, "notes_on_the_results": {"notes": ["The remaining notes are on the crystal's structure and ground state.", "The magnetic order is undecided, since the lowest states are too close to rank with confidence.", "The gap depends on the order: in r²SCAN+rVV10 and on the same k-points, another state, with a net moment of 7.0 μB per formula unit, has a gap that is 0.20 eV narrower."]}, "run_times": {"this_property": ["r²SCAN+rVV10 single point with band energies, 6 runs (12 atoms, 120 k-points, spin-polarised): from 1.7 min (bands at 43 k-points) to 5.4 min (bands at 320 k-points) on 16 vCPUs, summing to 20 min.", "BoltzTraP2, band interpolation and Boltzmann transport (12 atoms, 14 bands, 676 irreducible k-points): 31 s on 4 vCPUs (AMD EPYC).", "Together these used 5.3 vCPU-hours."]}}